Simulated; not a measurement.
{"formula": "Ba3CuSn3", "space_group": "C2/m", "property": "orbital make-up of the electronic states", "method": {"name": "r²SCAN, with Löwdin's projections of the states", "program": "our DFT code", "known_error": "In our tests on 61 crystals, our DFT code and VASP agreed within 0.05 eV on a centre and 1 point on a share nine times in ten, but another choice of orbitals often changes a share by 10 to 60% of itself, and typically moves a centre by 0.1 eV, or by 0.3 for an early metal's d and 0.7 for a metal's p."}, "notes": ["Our DFT code projects the states on free atoms' orbitals, made orthogonal by Löwdin's method, and our own script averages over energy, so counts and shares are approximate.", "A shell's centre is the mean energy of the middle 80% of its filled states, over all its element's atoms, and its marks are the means around their 10% and 90% points. Its count includes its share of the bonds, so a formally empty shell has one too.", "Energies are from the Fermi level, and states are counted down to −12 eV, or −17 for Ba 5p, Sn 5s and Sn 5p. A shell may have gaps between its marks, so its centre is a mean and needn't be a level. Weight in a distant band can pull a mark far out, and the centre too.", "Densities of states are of both spins, and are converged to about 5%, except beside narrow peaks and in dips. Those at the Fermi level are averaged over about 0.1 eV, so beside a steep edge they take in its tail.", "The rest of the states lies in shells that aren't named, such as most elements' outer s, or in no orbital, as between the atoms. Most metals' empty p shells aren't projected on, so their neighbours' counts and shares take in part of that weight.", "The empty d shell of Ba is projected on for the shares, and not for the counts.", "The d shell of Ba is wide enough to take in part of the neighbours' states, so its weight at the Fermi level can be too high.", "These states are calculated without spin–orbit coupling, which would split Ba 5p and Sn 5p."], "caution": "The crystal's structure or ground state is in some doubt; see the notes after the results.", "values": {"filled_shells": {"Ba 5p": {"electrons_per_atom": 6.0, "centre_eV": -13.86, "lower_mark_eV": -14.1, "upper_mark_eV": -13.7}, "Cu 3d": {"electrons_per_atom": 9.8, "centre_eV": -2.49, "lower_mark_eV": -2.7, "upper_mark_eV": -2.0}, "Sn 5s": {"electrons_per_atom": 1.6, "centre_eV": -6.89, "lower_mark_eV": -8.2, "upper_mark_eV": -4.2}, "Sn 5p": {"electrons_per_atom": 3.6, "centre_eV": -1.53, "lower_mark_eV": -4.7, "upper_mark_eV": -0.4}}, "states_at_the_fermi_level_per_eV_per_atom": 0.46, "mean_states_per_eV_per_atom_in_ranges_from_the_fermi_level": {"−1.5 to 0 eV": 0.75, "−0.3 to 0 eV": 0.54, "0 to 0.3 eV": 0.33, "0 to 1.5 eV": 0.57}, "shares_at_the_fermi_level_percent": {"Sn 5p": 50, "Ba 5d": 38, "Cu 3d": 4, "Sn 5s": 1, "the rest": 7}, "states_at_the_fermi_level_per_eV_per_atom_of_its_element": {"Ba 5d": 0.41, "Cu 3d": 0.13, "Sn 5s": 0.009, "Sn 5p": 0.54}}, "structure": {"cell": {"a": 12.744, "b": 4.938, "c": 16.751, "beta": 109.19}, "sites": [["Ba", "4i", 0.0493, 0, 0.2738], ["Ba", "4i", 0.1727, 0, 0.5809], ["Ba", "4i", 0.3126, 0, 0.8982], ["Cu", "4i", 0.4165, 0, 0.1286], ["Sn", "4i", 0.0593, 0, 0.9406], ["Sn", "4i", 0.3431, 0, 0.2653], ["Sn", "4i", 0.4624, 0, 0.5753]], "relaxed_in": "r²SCAN", "starting_structure": "a guess, made by putting other elements into a known structure and scaling its cell"}, "ground_state": {"method": "r²SCAN", "program": "our DFT code", "energy_above_hull_meV_per_atom": 91, "magnetic_order": "none"}, "notes_on_the_results": {"notes": ["Within 1.5 eV of the Fermi level the density of states, per eV and atom and averaged over about 0.1 eV, is highest (1.14) at +0.90 eV. It stays above half of that from +0.68 to +1.38 eV. Within 1.5 eV of the Fermi level it is lowest (0.18) at +0.40 eV.", "The remaining notes are on the crystal's structure and ground state.", "The crystal's relaxation moved far from the starting structure."]}, "run_times": {"this_property": ["Our DFT code, r²SCAN single point with density of states, 2 runs (14 atoms, 8×8×8 k-mesh, 15×15×15 k-mesh for the density of states): 7.6 to 9.8 min each on 16 vCPUs (Intel Xeon).", "Of these, the runs added for the analysis of the shells (methods run: r²SCAN) used 2.6 vCPU-hours.", "Of these, the runs added for the analysis of the Fermi level (methods run: r²SCAN) used 2.0 vCPU-hours.", "A calculation may also rest on runs that weren't added for it."]}}